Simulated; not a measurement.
{"what": "One Cl atom of 5 eV hits bare W(110), along the normal, as an ion from a plasma would", "aimed_at": "a point 0.1 Å from the highest W atom", "series": "Other records change one of the energy, the projectile, the angle, the aim and the surface.", "method": "Born–Oppenheimer dynamics on r²SCAN forces from plane-wave PAW DFT in VASP, at a cutoff of 400 eV, with the PAW files W_sv_GW and Cl_h, the Γ point, Gaussian smearing of 0.2 eV and no dipole correction. Our script moved the atoms by velocity Verlet, with a varying time step. The slab was relaxed in r²SCAN, to forces of 0.03 eV/Å, and starts at rest, with no thermal or zero-point motion. The Cl arrives as a neutral atom with 5 eV far from the surface, and stands for an ion that has been neutralised on its way in. It starts 1.0 Å beyond a bond's length, without spin, which the metal would soon quench, and at the speed that gives the total energy of the spin-polarised atom far away. The atoms at the slab's back are on weak springs, with friction and a mass of at least 16 daltons, so that they take up the shock as a deep solid would. Atoms over 5.4 Å to the side of the first contact have a weaker friction, which takes up what would have spread sideways, unless the projectile has touched them or they're off their sites. Spin-polarised states are tried as atoms come loose, but only for H and for those with two or more unpaired electrons when free, and not always for fast ones, which can be taken out from 1 Å beyond a bond's length. If a trial's state is lower, and the atom or group that gains the moment is loose, that gets the difference back as motion, having been pulled back by too high a state. Otherwise the difference is lost. Whatever comes clear of the slab is taken out of the cell, and its energy is corrected for the rest of its way by calculating it and the slab apart. The run ends 60 fs after the last atom had 1 eV or was on its way out, or at a limit of time or steps. It goes on for up to 510 fs after the hardest collision while a halogen, or a projectile heavier than He, is driven in and most of the energy is potential, since it may then rebound. If a bond has changed, an atom other than H is over 2 Å from its place, or the slab has gained or lost an atom, it's then relaxed with its back held, which is a sudden quench.", "surface": "The slab was cut from the bulk crystal, with 5 atomic layers. The lowest 2 are held at the bulk's places. For this impact it was repeated sideways, to 2.17 times the area. The cell is W₁₃₀, over 184 Å², and 8.9 Å thick. Here only 26 atoms count as its back, and the rest are free.", "known_errors": "This is one trajectory, and no yield or mean. The first collision changes smoothly with the aim and the energy, but what leaves and what damage stays can change wholly with a shift of a few tenths of an Å, as a real surface's vibrations would bring. The surface is undamaged, where one under a plasma is soon disordered. The electrons stay in their ground state, so an ion's neutralisation energy and any heating of the electrons are left out. The usual cells' sizes and frictions were tested with the learned potential NEP89 and a ZBL repulsion, on 780 impacts of Ar at 25 to 75 eV on 13 surfaces, against cells of about 800 to 1,500 atoms, which for the amorphous ones were wider but no deeper. The projectile's fate was the same in 97%, and the energy that it kept differed by a mean 0.4% of the impact's. Where either cell lost an atom off its top, both lost as many in about 70%. The counts of broken bonds differed by 28% of their mean. This sort of impact hasn't been checked against measurements.", "depths": "Depths count down from the host's top, which is the highest atom of its own elements in the slab at rest, outside any loose molecule, and are negative above that. Bonds are judged by distance.", "first_atoms_near_the_line_of_flight_in_r²SCAN": [{"atom": "W", "depth_Å": 0.0, "off_the_line_by_Å": 0.1, "bonded_to": "10 W", "its_shortest_bond_Å": 2.67, "Bader_charge_e": -0.06}, {"atom": "W", "depth_Å": 2.15, "off_the_line_by_Å": 1.48, "bonded_to": "14 W", "its_shortest_bond_Å": 2.67, "Bader_charge_e": 0.05}, {"atom": "W", "depth_Å": 2.15, "off_the_line_by_Å": 1.68, "bonded_to": "14 W", "its_shortest_bond_Å": 2.67, "Bader_charge_e": 0.05}, {"atom": "W", "depth_Å": 4.4, "off_the_line_by_Å": 0.1, "bonded_to": "14 W", "its_shortest_bond_Å": 2.74, "Bader_charge_e": 0.01}], "outcome_in_r²SCAN": "The Cl is reflected, and keeps 2.40 eV (48.0% of its energy). Nothing else leaves within 131 fs. No bond is left broken or new.", "the_trajectory_in_r²SCAN": {"fs": 131, "steps": 54, "the_projectile's_greatest_depth_Å": -1.69, "its_closest_approaches_Å": {"W": 1.68}, "what_came_clear": [{"what": "Cl", "through": "the top", "clear_after_fs": 68, "kinetic_energy_far_away_eV": 2.4, "degrees_from_the_normal": 12, "turned_by_degrees": 168, "cost_of_the_rest_of_its_way_when_taken_out_eV": 1.72}], "greatest_kinetic_energy_of_one_of_the_slab's_atoms_eV": {"W": {"in_the_trajectory": 2.6, "from_a_head-on_collision_of_two_free_atoms": 2.71}}, "where_the_energy_is_at_the_end_eV": {"the_motion_of_all_that_left": 2.4, "the_motion_of_all_that_stayed": 0.78, "potential_energy": 1.81, "taken_up_by_friction": 0.02, "lost_by_the_total's_error": -0.01}, "some_steps": {"columns": ["fs", "the projectile's depth, Å", "its kinetic energy, eV", "its nearest atom, Å", "the slab's kinetic energy, eV", "the potential energy, eV"], "rows": [[1.3, -3.57, 6.62, "W 3.57", 0.0, -1.62], [11.5, -2.94, 7.65, "W 2.94", 0.01, -2.66], [21.0, -2.31, 8.31, "W 2.29", 0.04, -3.37], [33.6, -1.69, 0.09, "W 1.68", 0.6, 4.4], [37.1, -1.73, 1.26, "W 1.76", 1.66, 2.09], [50.1, -2.35, 5.33, "W 2.59", 2.51, -2.81], [62.2, -2.97, 4.47, "W 3.39", 1.66, -1.11], [106.9, null, null, null, 0.83, 1.77]]}}, "the_hardest_collision": {"about": "The step with the greatest force on the projectile, before anything had left. Its potential energy counts from the slab at rest and the projectile far away, and is a single point in each method on r²SCAN's structures. ", "fs": 33.6, "depth_Å": -1.69, "nearest_atom": "W", "distance_Å": 1.68, "r²SCAN_force_eV_per_Å": 37.2, "the_projectile's_kinetic_energy_eV": 0.09, "potential_energy_eV": {"r²SCAN": 4.39, "r²SCAN+rVV10": 4.2, "PBEsol": 3.79, "RPBE": 5.04}, "the_methods'_spread": "1.25 eV, which is 25% of the impact's energy"}, "starting_structure": {"about": "36 atoms at and beneath the first contact, relaxed in r²SCAN. All places are in Cartesian Å, with x and y from the aim, and z from the host's top. The line of flight crosses x = y = 0 at z = 0.00.", "cell": [[8.579, -10.784, 0.0], [13.821, 4.044, 0.0], [0.0, 0.0, 22.9]], "atoms": ["W -0.09 -0.03 0.00", "W 2.29 -1.38 0.00", "W 0.38 2.66 0.00", "W -0.57 -2.73 0.00", "W -2.48 1.31 0.00", "W 2.77 1.31 0.00", "W -2.95 -1.38 0.00", "W 1.81 -4.08 0.00", "W -2.00 4.01 0.00", "W 5.15 -0.03 0.00", "W 3.24 4.01 0.00", "W -3.43 -4.08 0.00", "W -5.34 -0.03 0.00", "W 4.67 -2.73 0.00", "W 0.86 5.36 0.00", "W 1.34 0.64 -2.15", "W -1.52 -0.71 -2.15", "W 0.86 -2.06 -2.15", "W -1.05 1.99 -2.15", "W 3.72 -0.71 -2.15", "W 1.81 3.34 -2.15", "W -2.00 -3.40 -2.15", "W -3.91 0.64 -2.15", "W 4.20 1.99 -2.15", "W 3.24 -3.40 -2.15", "W -0.57 4.68 -2.15", "W 0.38 -4.75 -2.15", "W -3.43 3.34 -2.15", "W -4.38 -2.06 -2.15", "W -0.09 -0.03 -4.40", "W 2.29 -1.38 -4.40", "W 0.38 2.66 -4.40", "W -0.57 -2.73 -4.40", "W -2.48 1.31 -4.40", "W 2.77 1.31 -4.40", "W -2.95 -1.38 -4.40"]}, "run_times": ["r²SCAN relaxation in VASP, 2 runs (130 atoms): 6,508 to 8,967 s each on 32 vCPUs (AMD EPYC).", "single points of a free atom or molecule in VASP, in several spin states (r²SCAN) (1 atoms): 28 s on 16 vCPUs (AMD EPYC).", "a leg of a r²SCAN trajectory in VASP (131 atoms): 11,489 s on 32 vCPUs (AMD EPYC).", "single points in VASP (r²SCAN, r²SCAN+rVV10, PBEsol, RPBE), 2 runs (130 to 131 atoms): 1,241 to 1,585 s each on 32 vCPUs (AMD EPYC, Intel Xeon).", "single points of a free atom or molecule in VASP, in several spin states (r²SCAN, r²SCAN+rVV10, PBEsol, RPBE) (1 atoms): 68 s on 16 vCPUs (AMD EPYC).", "r²SCAN single point in VASP, with Bader's charges by critic2 (130 atoms): 938 s on 32 vCPUs (AMD EPYC)."]}